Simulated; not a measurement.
{"series": "Adsorption of SiHx on bare anatase TiO₂(101)", "what_changes": "the number of H", "about": "These values are gathered from the members' own records, and the series may have further members that aren't given here. A pair of members is compared in the methods that have both. The methods disagree on it if two put it in opposite orders, each by more than any stated margin, and it's otherwise too close to tell if one is within that margin. Signs are counted likewise. A percentage is null where the mean size is within the margin. Agreement between methods doesn't show that they're right.", "quantities": [{"quantity": "adsorption energy, in eV", "methods_and_checks": ["Plane-wave PAW DFT, with one adsorbate in a periodic slab's cell. A learned potential proposed the poses, r²SCAN+rVV10 relaxed the best, and the other functionals took its lowest structure, which they relaxed again on metals and left as it was elsewhere, so another form may be lower in them. Each value is for the lowest structure found in which the adsorbate stays whole, counted from the clean slab and the free adsorbate, and is negative for binding. A member that reacted in every start, or in effect in its lowest structure, is missing. Reactions weren't searched for and no barrier was calculated, so a member with no remark on a lower product may be only metastable too. Members can also differ in their cell, as each one's coverage shows, and unlike surfaces in their slab's thickness and in how fully they're ended."], "members": [{"member": "SiH2", "note": "0.9 per nm²; Si bonded to the surface's O at 1.67 Å; on a denser k-mesh than usual; this state may have a partly filled band, so its energy may depend more than usual on the coverage; its class is unchecked against measurements; its own record has a doubt", "r²SCAN+rVV10": -4.07, "rev-vdW-DF2": -3.78, "RPBE-D3": -3.56}, {"member": "SiH3", "note": "0.9 per nm²; Si bonded to the surface's O at 1.66 Å; on a denser k-mesh than usual; this state may have a partly filled band, so its energy may depend more than usual on the coverage; its class is unchecked against measurements; its own record has a doubt", "r²SCAN+rVV10": -2.63, "rev-vdW-DF2": -2.63, "RPBE-D3": -2.52}, {"member": "SiH4", "note": "0.9 per nm²; H partly bonded to the surface's Ti at 2.25 Å; its class is unchecked against measurements", "r²SCAN+rVV10": -0.34, "rev-vdW-DF2": -0.28, "RPBE-D3": -0.3, "HSE06-D3": -0.43, "ωB97M-V": -0.35}], "agreement": {"margin": 0.05, "all methods": {"on_each_member's_sign": {"agree": 3, "disagree": 0}, "on_each_pair's_order": {"agree": 3, "disagree": 0}}, "rev-vdW-DF2 against r²SCAN+rVV10": {"on_each_member's_sign": {"agree": 3, "disagree": 0}, "on_each_pair's_order": {"agree": 3, "disagree": 0}, "mean_difference": 0.117, "mean_absolute_difference_as_percent_of_the_mean_size": 5.0, "mean_absolute_difference_in_changes_between_members_as_percent_of_their_mean_size": 7.8}, "RPBE-D3 against r²SCAN+rVV10": {"on_each_member's_sign": {"agree": 3, "disagree": 0}, "on_each_pair's_order": {"agree": 3, "disagree": 0}, "mean_difference": 0.22, "mean_absolute_difference_as_percent_of_the_mean_size": 9.4, "mean_absolute_difference_in_changes_between_members_as_percent_of_their_mean_size": 12.6}}}]}